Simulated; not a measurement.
{"material": "amorphous Sr₄₈Si₄₇Ti₅ oxynitride with 27% N", "family": "silicate, aluminate and oxynitride glasses", "design": {"Al": 0, "Mg": 0, "Sr": 48, "La": 0, "Y": 0, "Sc": 0, "Ta": 0, "Ti": 5, "nitrogen": 27}, "nominal_atomic_percent": {"Sr": 20.52, "Si": 20.09, "Ti": 2.14, "O": 41.79, "N": 15.46}, "method": "One small cell of this glass, which a learned potential quenched from the melt. r²SCAN in the DFT code relaxed the atoms without spin, in a cell whose volume the potential had set, and HSE06 was run on the result. A gap lies between a cell's highest filled and lowest empty levels at Γ, so tail and defect states count. The formation energy is from the elements' crystals and O₂ and N₂ molecules, with no correction. The quench is many orders of magnitude faster than any real melt's, and the glass has no hydrogen or pores, so a deposited film may be denser or lighter. This composition may crystallise, unmix or lose nitrogen when it is really melted.", "check_against_measurements": "None of these values has been checked against measurements.", "atoms_in_the_cell": {"N": 12, "O": 33, "Si": 16, "Sr": 17, "Ti": 1}, "shows_crystalline_order": false, "formation_energy_ev_per_atom": -2.606, "r2scan_gap_ev": 2.76, "hse06_gap_ev": 3.756, "relaxation": {"converged": true, "steps": 7, "energy_change_ev": -0.155, "largest_force_left_ev_per_angstrom": 0.047}, "structure_from_the_learned_potential": {"cubic_cell_side_angstrom": 10.631, "positions_angstrom": {"N": [[0.517, 4.975, 4.463], [0.641, 2.259, 3.473], [1.455, 4.122, 1.889], [3.568, 2.74, 6.756], [9.114, 2.402, 10.555], [8.664, 3.066, 7.68], [5.781, 6.931, 0.371], [3.458, 5.371, 7.717], [5.888, 3.577, 7.533], [7.196, 2.42, 5.157], [4.835, 7.761, 8.464], [8.566, 1.484, 2.615]], "O": [[2.216, 7.179, 4.894], [7.285, 8.435, 9.426], [2.225, 1.611, 0.994], [4.361, 1.966, 9.339], [8.115, 10.587, 4.515], [3.111, 6.391, 10.169], [5.445, 0.731, 7.263], [10.383, 0.645, 5.669], [6.858, 6.747, 2.962], [7.655, 8.65, 1.564], [2.173, 7.915, 8.236], [3.379, 2.524, 3.187], [7.022, 3.293, 1.416], [8.347, 6.125, 0.694], [4.519, 4.484, 0.651], [10.472, 4.516, 9.204], [9.349, 4.028, 2.426], [2.5, 9.156, 3.223], [9.222, 10.009, 8.826], [2.555, 9.794, 5.839], [10.296, 7.408, 5.406], [4.579, 8.539, 4.735], [10.581, 9.865, 3.096], [0.499, 7.333, 2.912], [1.033, 8.917, 0.862], [7.66, 5.028, 6.019], [0.479, 2.07, 8.661], [9.677, 7.418, 8.627], [5.248, 9.61, 10.507], [4.857, 4.958, 5.353], [8.01, 8.573, 6.874], [3.748, 6.7, 2.094], [5.938, 0.766, 3.148]], "Si": [[7.337, 1.262, 3.861], [3.371, 6.847, 8.528], [0.248, 3.968, 3.089], [5.711, 8.185, 9.809], [1.064, 8.846, 2.447], [8.556, 8.547, 8.413], [1.973, 2.522, 2.322], [4.86, 2.173, 7.795], [4.351, 4.306, 6.774], [8.59, 2.81, 1.499], [9.775, 3.014, 9.034], [4.264, 6.085, 0.711], [2.979, 8.659, 4.775], [7.384, 3.485, 6.571], [7.258, 7.063, 1.387], [0.69, 6.644, 4.436]], "Sr": [[1.043, 2.605, 6.25], [7.01, 4.503, 3.668], [4.288, 1.001, 4.96], [3.208, 5.029, 3.628], [0.377, 0.502, 10.534], [9.752, 5.598, 7.057], [0.081, 6.536, 0.121], [2.41, 3.714, 9.74], [8.593, 8.366, 3.92], [0.485, 9.085, 6.982], [4.799, 2.071, 1.194], [5.02, 8.798, 2.35], [3.715, 10.027, 8.451], [5.914, 7.09, 6.266], [6.877, 4.517, 9.96], [8.024, 0.544, 6.867], [7.628, 10.559, 0.213]], "Ti": [[10.022, 0.824, 3.899]]}}, "structure_relaxed_by_dft": {"cubic_cell_side_angstrom": 10.631, "positions_angstrom": {"N": [[0.515, 4.994, 4.444], [0.59, 2.28, 3.452], [1.423, 4.14, 1.859], [3.542, 2.709, 6.858], [9.137, 2.431, 10.564], [8.692, 3.1, 7.673], [5.774, 6.941, 0.402], [3.468, 5.396, 7.682], [5.881, 3.591, 7.548], [7.175, 2.396, 5.167], [4.865, 7.745, 8.455], [8.565, 1.509, 2.627]], "O": [[2.187, 7.218, 4.928], [7.31, 8.422, 9.458], [2.203, 1.62, 0.997], [4.439, 1.965, 9.407], [8.094, 10.566, 4.494], [3.138, 6.387, 10.148], [5.475, 0.745, 7.299], [10.356, 0.63, 5.65], [6.894, 6.753, 2.956], [7.668, 8.667, 1.569], [2.204, 7.933, 8.228], [3.333, 2.552, 3.186], [7.006, 3.278, 1.409], [8.352, 6.146, 0.663], [4.517, 4.495, 0.677], [10.546, 4.488, 9.164], [9.306, 4.055, 2.439], [2.519, 9.161, 3.227], [9.214, 9.999, 8.837], [2.604, 9.82, 5.844], [10.271, 7.408, 5.42], [4.581, 8.474, 4.737], [10.626, 9.887, 3.033], [0.506, 7.356, 2.92], [1.093, 8.894, 0.843], [7.621, 5.03, 6.02], [0.467, 2.014, 8.669], [9.683, 7.406, 8.62], [5.266, 9.601, 10.49], [4.819, 4.856, 5.322], [7.991, 8.554, 6.898], [3.725, 6.726, 2.084], [5.923, 0.797, 3.132]], "Si": [[7.338, 1.249, 3.852], [3.384, 6.849, 8.521], [0.212, 4.005, 3.057], [5.733, 8.165, 9.811], [1.104, 8.838, 2.42], [8.561, 8.537, 8.422], [1.942, 2.552, 2.301], [4.883, 2.169, 7.854], [4.329, 4.275, 6.777], [8.582, 2.823, 1.5], [9.795, 3.008, 9.035], [4.251, 6.09, 0.717], [2.991, 8.671, 4.781], [7.375, 3.485, 6.58], [7.279, 7.081, 1.384], [0.678, 6.669, 4.444]], "Sr": [[0.994, 2.575, 6.246], [6.953, 4.497, 3.674], [4.327, 1.095, 4.994], [3.166, 5.066, 3.611], [0.342, 0.492, 10.581], [9.734, 5.584, 7.054], [0.11, 6.476, 0.095], [2.432, 3.708, 9.686], [8.59, 8.361, 3.916], [0.51, 9.069, 6.969], [4.784, 2.091, 1.234], [5.011, 8.786, 2.347], [3.761, 10.005, 8.445], [5.888, 7.013, 6.272], [6.85, 4.54, 9.972], [8.061, 0.529, 6.851], [7.581, 10.578, 0.211]], "Ti": [[10.047, 0.806, 3.862]]}}, "run_times": ["a learned potential's quench at 7 K/ps in LAMMPS, 4 melts to a run, 4 runs (400 to 402 atoms): 3,900 to 4,089 s each on 4 vCPUs (AMD EPYC, Intel Xeon).", "a learned potential's quench of 6 small cells in LAMMPS (80 atoms): 230 s on 4 vCPUs (Intel Xeon).", "r²SCAN relaxation, 6 runs (77 to 80 atoms): 29 to 173 s each on 16 vCPUs (AMD EPYC, Intel Xeon).", "r²SCAN single point, 6 runs (77 to 80 atoms): 6 to 10 s each on 16 vCPUs (AMD EPYC).", "HSE06 single point, 6 runs (77 to 80 atoms): 14 to 61 s each on 16 vCPUs (AMD EPYC, Intel Xeon)."]}